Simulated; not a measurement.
{"formula": "Ba3Zn3In8", "space_group": "Immm", "property": "plasma frequency and Fermi velocity", "method": {"name": "r²SCAN", "program": "The DFT code and BoltzTraP2 26.3.1", "known_error": "In our tests on 28 metals, its plasma frequencies missed the measured ones by 13% in the median and were mostly too high, most of all in the magnets Fe and FeSn, at 1.7 and 2.6 times the measured."}, "notes": ["BoltzTraP2 interpolated the bands from 4780 irreducible k-points. The sums over the Fermi surface are at 300 K, without spin–orbit coupling. The plasma frequency is Drude's, unscreened. All electrons are taken to have one mean free path λ, which isn't calculated. Correlations that make electrons heavier are left out."], "structure": {"cell": {"a": 4.998, "b": 10.927, "c": 14.148}, "sites": [["Ba", "2a", 0, 0, 0], ["Ba", "4i", 0, 0, 0.3077], ["Zn", "2d", 0.5, 0, 0.5], ["Zn", "4h", 0, 0.1951, 0.5], ["In", "8l", 0, 0.2883, 0.1331], ["In", "8l", 0, 0.3607, 0.3444]], "relaxed_in": "r²SCAN", "starting_structure": "a guess, made by putting other elements into a known structure and scaling its cell"}, "values": {"plasma_frequency_eV": 3.18, "rms_fermi_velocity_1e5_m_per_s": 6.17, "resistivity_times_mean_free_path_1e-16_ohm_m2": 31.8, "lowest_plasma_frequency_eV": 3.08, "highest_plasma_frequency_eV": 3.35, "resistivity_times_mean_free_path_along_best_axis_1e-16_ohm_m2": 27.3, "resistivity_times_mean_free_path_along_worst_axis_1e-16_ohm_m2": 35.7}, "ground_state": {"method": "r²SCAN", "program": "dft", "energy_above_hull_meV_per_atom": 112, "magnetic_order": "none"}, "notes_on_the_results": {"notes": ["The plasma frequency is 3.35 eV along a, 3.10 along c and 3.08 along b, with a root mean square of 3.18. On their own k-mesh, these sums have 0.28 states per eV and atom at the Fermi level.", "The resistivity times λ is 27.3 × 10⁻¹⁶ Ω m² along a, 33.6 along b and 35.7 along c, with a harmonic mean of 31.8."]}, "run_times": {"this_property": ["r²SCAN single point with band energies, 13 runs (14 atoms, 135 k-points): from 11 s (bands at 54 k-points) to 2.0 min (bands at 1,593 k-points) on 16 vCPUs (AMD EPYC), summing to 13 min.", "BoltzTraP2, band interpolation and Boltzmann transport, 5 runs (14 atoms, 7 bands): from 3 s (54 irreducible k-points) to 14 s (1,642 irreducible k-points) on 4 vCPUs (Intel Xeon), summing to 29 s.", "BoltzTraP2, band interpolation and Boltzmann transport (14 atoms, 7 bands, 4,780 irreducible k-points): 80 s on 32 vCPUs (AMD EPYC).", "Together these used 4.2 vCPU-hours."]}}